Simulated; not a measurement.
{"formula": "Ba3SrIrO6", "space_group": "R-3c", "property": "orbital make-up of the electronic states", "method": {"name": "r²SCAN, with Löwdin's projections of the states", "program": "our DFT code", "known_error": "In our tests on 61 crystals, our DFT code and VASP agreed within 0.05 eV on a centre and 1 point on a share nine times in ten, but another choice of orbitals often changes a share by 10 to 60% of itself, and typically moves a centre by 0.1 eV, or by 0.3 for an early metal's d and 0.7 for a metal's p."}, "notes": ["Our DFT code projects the states on free atoms' orbitals, made orthogonal by Löwdin's method, and our own script averages over energy, so counts and shares are approximate.", "A shell's centre is the mean energy of the middle 80% of its filled states, over all its element's atoms, and its marks are the means around their 10% and 90% points. Its count includes its share of the bonds, so a formally empty shell has one too.", "What a shell has below the lowest energy that is counted, as in the 2s bands of N, O and F, is left out, so its count can be short.", "Energies are from the valence-band top, and states are counted down to −12 eV, or −17 for Ba 5p. A shell may have gaps between its marks, so its centre is a mean and needn't be a level. Weight in a distant band can pull a mark far out, and the centre too.", "The shares of the highest filled and the lowest empty state are means over any states that are degenerate with them. Those within 0.3 eV can differ, since a flatter band nearby can outweigh that state.", "The rest of the states lies in shells that aren't named, such as most elements' outer s, or in no orbital, as between the atoms. Most metals' empty p shells aren't projected on, so their neighbours' counts and shares take in part of that weight.", "The empty d shells of Ba and Sr are projected on for the shares, and not for the counts.", "The d shells of Ba and Sr are wide enough to take in part of the neighbours' states, so their weight in the filled states can be too high.", "These states are calculated without spin–orbit coupling, which would split Ba 5p and Ir 5d.", "The remaining notes are on the crystal's structure and ground state.", "The magnetic orders were compared without spin–orbit coupling, which is strong on Ir, and can change which is lowest.", "r²SCAN can choose the wrong magnetic order, or give one to a crystal that really has none."], "caution": "The crystal's structure or ground state is in some doubt; see the notes after the results.", "values": {"filled_shells": {"Ba 5p": {"electrons_per_atom": 5.9, "centre_eV": -12.26, "lower_mark_eV": -12.6, "upper_mark_eV": -11.3}, "Ir 5d": {"electrons_per_atom": 6.7, "centre_eV": -3.4, "lower_mark_eV": -5.6, "upper_mark_eV": -0.3}, "O 2p": {"electrons_per_atom": 5.1, "centre_eV": -3.12, "lower_mark_eV": -5.3, "upper_mark_eV": -1.6}}, "shares_within_0.3_eV_of_the_valence_band_top_percent": {"Ir 5d": 53, "O 2p": 39, "Ba 5d": 4, "Sr 4d": 1, "the rest": 3}, "shares_within_0.3_eV_of_the_conduction_band_bottom_percent": {"Ir 5d": 59, "O 2p": 33, "Ba 5d": 4, "Sr 4d": 1, "the rest": 3}, "shares_of_the_highest_filled_state_percent": {"Ir 5d": 49, "O 2p": 46, "Ba 5d": 3, "the rest": 2}, "shares_of_the_lowest_empty_state_percent": {"Ir 5d": 63, "O 2p": 26, "Ba 5d": 6, "Sr 4d": 2, "the rest": 2}, "other_spins_edge_below_the_valence_band_top_eV": 0.16, "other_spins_edge_above_the_conduction_band_bottom_eV": 2.07, "top_and_bottom_have_opposite_spins": false}, "structure": {"cell": {"a": 10.271, "c": 12.127}, "sites": [["Ba", "18e", 0.3638, 0, 0.25], ["Sr", "6a", 0, 0, 0.25], ["Ir", "6b", 0, 0, 0], ["O", "36f", 0.0198, 0.1721, 0.4]], "relaxed_in": "r²SCAN", "starting_structure": "a guess, made by putting other elements into another crystal's structure, and relaxing or resizing it with learned potentials"}, "ground_state": {"method": "r²SCAN", "program": "our DFT code", "energy_above_hull_meV_per_atom": 0, "magnetic_order": "ferromagnetic", "kind_of_order_is_decided_in_this_method": false}, "notes_on_the_results": {"notes": ["The highest energy at which Ba 5p holds most of the states is −11.80 eV, and the next band begins 5.90 eV above that.", "The remaining notes are on the crystal's structure and ground state.", "The magnetic order is undecided, since the lowest states are too close to rank with confidence.", "A distortion to a lower symmetry strains the crystal by up to 0.7% and shifts atoms by up to 0.04 Å, which is averaged out in the structure that is given.", "Without a U, the gap in r²SCAN of a compound with moments on an open d shell can be several times too narrow."]}, "run_times": {"this_property": ["Our DFT code, r²SCAN single point with density of states, 2 runs (22 atoms, 4×4×4 k-mesh, 8×8×8 k-mesh for the density of states, spin-polarised): 1.7 to 2.0 min each on 16 vCPUs (AMD EPYC).", "Of these, the runs added for the analysis of the shells (methods run: r²SCAN) used 33 vCPU-minutes.", "Of these, the runs added for the analysis of the band edges (methods run: r²SCAN) used 27 vCPU-minutes.", "A calculation may also rest on runs that weren't added for it."]}}